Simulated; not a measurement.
{"formula": "Nb12Ga3Si", "space_group": "Pmmm", "property": "orbital make-up of the electronic states", "method": {"name": "r²SCAN, with Löwdin's projections of the states", "program": "our DFT code", "known_error": "In our tests on 61 crystals, our DFT code and VASP agreed within 0.05 eV on a centre and 1 point on a share nine times in ten, but another choice of orbitals often changes a share by 10 to 60% of itself, and typically moves a centre by 0.1 eV, or by 0.3 for an early metal's d and 0.7 for a metal's p."}, "notes": ["Our DFT code projects the states on free atoms' orbitals, made orthogonal by Löwdin's method, and our own script averages over energy, so counts and shares are approximate.", "A shell's centre is the mean energy of the middle 80% of its filled states, over all its element's atoms, and its marks are the means around their 10% and 90% points. Its count includes its share of the bonds, so a formally empty shell has one too.", "Energies are from the Fermi level, and states are counted down to −17 eV. A shell may have gaps between its marks, so its centre is a mean and needn't be a level. Weight in a distant band can pull a mark far out, and the centre too.", "Densities of states are of both spins, and are converged to about 5%, except beside narrow peaks and in dips. Those at the Fermi level are averaged over about 0.1 eV, so beside a steep edge they take in its tail.", "The rest of the states lies in shells that aren't named, such as most elements' outer s, or in no orbital, as between the atoms. Most metals' empty p shells aren't projected on, so their neighbours' counts and shares take in part of that weight."], "structure": {"cell": {"a": 5.144, "b": 5.142, "c": 10.304}, "sites": [["Nb", "2i", 0.2488, 0, 0], ["Nb", "2j", 0.2558, 0, 0.5], ["Nb", "2r", 0, 0.5, 0.124], ["Nb", "2r", 0, 0.5, 0.3778], ["Nb", "4v", 0.5, 0.2537, 0.2544], ["Ga", "1f", 0.5, 0.5, 0], ["Ga", "2q", 0, 0, 0.2502], ["Si", "1h", 0.5, 0.5, 0.5]], "relaxed_in": "r²SCAN", "starting_structure": "a guess, made by putting other elements into a known structure and scaling its cell"}, "values": {"filled_shells": {"Nb 4d": {"electrons_per_atom": 4.3, "centre_eV": -1.92, "lower_mark_eV": -4.2, "upper_mark_eV": -0.3}, "Ga 4s": {"electrons_per_atom": 1.0, "centre_eV": -7.07, "lower_mark_eV": -7.7, "upper_mark_eV": -4.1}, "Ga 4p": {"electrons_per_atom": 2.3, "centre_eV": -2.65, "lower_mark_eV": -4.4, "upper_mark_eV": -0.7}, "Si 3p": {"electrons_per_atom": 2.8, "centre_eV": -3.41, "lower_mark_eV": -4.6, "upper_mark_eV": -1.2}}, "states_at_the_fermi_level_per_eV_per_atom": 1.42, "mean_states_per_eV_per_atom_in_ranges_from_the_fermi_level": {"−1.5 to 0 eV": 0.92, "−0.3 to 0 eV": 1.15, "0 to 0.3 eV": 1.33, "0 to 1.5 eV": 0.57}, "shares_at_the_fermi_level_percent": {"Nb 4d": 83, "Ga 4p": 6, "Si 3p": 2, "Ga 4s": 1, "the rest": 9}, "states_at_the_fermi_level_per_eV_per_atom_of_its_element": {"Nb 4d": 1.57, "Ga 4s": 0.044, "Ga 4p": 0.48, "Si 3p": 0.38}}, "ground_state": {"method": "r²SCAN", "program": "our DFT code", "energy_above_hull_meV_per_atom": 63, "magnetic_order": "none"}, "notes_on_the_results": {"notes": ["Within 1.5 eV of the Fermi level the density of states, per eV and atom and averaged over about 0.1 eV, is highest (1.52) at +0.10 eV. It stays above half of that from −0.72 to +0.28 eV. Within 1.5 eV of the Fermi level it is lowest (0.25) at +0.60 eV."]}, "run_times": {"this_property": ["Our DFT code, r²SCAN single point with density of states (16 atoms, 196 k-points, 1,183-point k-mesh for the density of states): 38 s on 16 vCPUs (AMD EPYC)."]}}